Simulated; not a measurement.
{"material": "P4/nmm LaOF(001) on Fm-3m CrN(100)", "family": "junctions of semiconductors and insulators", "design": {"substrate": "CrN", "film": "LaOF", "fit": 1}, "method": "One abrupt interface between two stoichiometric slabs in vacuum, at 0 K, with the film strained to the substrate. Indices are on the axes of each space group's standard setting. Each crystal was relaxed beforehand in r²SCAN+rVV10 in VASP. The learned potential PET-MAD ranked its faces and endings, and with D3 chose the arrangement, and but for magnetic metals and some other magnets set the film's thinning and inner displacements and each slab's far face, which DFT holds as they are. r²SCAN+rVV10 in our DFT code (PAW, 480 eV, dipole correction) relaxed up to 6 Å on each side of the interface, and the same atoms of each slab alone, for up to three pairs of endings. The values are those of the pair with the highest work of separation less the cost of its two cuts, which is the potential's less what the bare slabs gain in DFT. Band edges are those of the unstrained bulk crystals in HSE06, plus any spin–orbit shift from r²SCAN in VASP, lined up by the atoms' potentials in each slab's middle, and followed to the interface along any field there.", "check_against_measurements": {"summary": "The valence offsets were compared with published measurements on 103 pairs, whatever face was measured, and the conduction offsets on 40, many of them derived from measured gaps. They were 0.91 and 0.93 eV off (root mean square). Half of the valence offsets were within 0.38 eV, but 19 missed by over 1 eV, and the worst by 3.9 eV. Sorted afterwards, those with a face that is said to be made neutral by a partly filled plane, or with a warning of a field, did no better than predicting no change, and those with a gap of over 6 eV were about 1.2 eV off. The work and the dipole are unchecked. About a fifth of the library was added after this comparison: most of its magnets, ordered alloys and semimetals, every crystal of over 24 atoms, and those with Pr, Nd or a noble gas.", "properties": {"valence offset": {"bar": "missed, with a mean error in a change of 0.92 eV, against a bar of 0.35 and 1.76 for predicting no change", "least_change_taken_as_resolved": "0.95 eV"}, "conduction offset": {"bar": "missed, with a mean error in a change of 0.70 eV, against a bar of 0.35 and 1.42 for predicting no change", "least_change_taken_as_resolved": "0.95 eV"}}}, "known_limit": "Our DFT code often warns that a k-mesh, which is shifted off Γ, lacks the crystal's symmetry. For 107 bulk crystals with that warning, the HSE06 gaps were within 0.1 eV of VASP's. Its effect on the slabs is untested.", "warnings": ["Real CrN has another antiferromagnetic order than this one.", "HSE06 can miss a magnet's gap by over 1 eV. It makes those of iron(III)'s and chromium(III)'s oxides too wide, and those of manganese(II)'s compounds too narrow.", "Nothing tests how far the two crystals would react in time, or whether this interface could be grown. Other faces, endings or oxygen contents can give very different values."], "caution": "Some of these results are doubtful; see the notes after them.", "substrate": {"formula": "CrN", "space_group": "Fm-3m", "lattice_lengths_A": [4.15, 4.15, 4.15], "face": "(100)", "cells_in_the_ending": 1, "outer_planes_before_relaxing": "Cr₂N₂, Cr₂N₂ at 2.1 Å", "on_the_relaxed_bare_face": "each element's outermost atom lies at a depth of 0.0 Å for N and 0.1 Å for Cr", "space_group_note": "The group is that without the spins. The cell was relaxed in a magnetic order of lower symmetry.", "hse06_gap_eV": 1.62, "r2scan_rvv10_gap_without_spin_orbit_coupling_eV": 0.29, "spin_orbit_coupling_included": false, "bare_ionisation_energy_eV": 4.92, "bare_electron_affinity_eV": 3.3}, "film": {"formula": "LaOF", "space_group": "P4/nmm", "lattice_lengths_A": [4.059, 4.059, 5.797], "face": "(001)", "cells_in_the_ending": 1, "outer_planes_before_relaxing": "F, La at 1.6 Å, O₂ at 2.9 Å (the cut goes through a plane of F₂, and leaves it partly filled, with F)", "on_the_relaxed_bare_face": "each element's outermost atom lies at a depth of 0.0 Å for F, 1.3 Å for La and 2.4 Å for O", "note": "The lattice lengths are the unstrained crystal's, and the bare levels the strained film's.", "hse06_gap_eV": 6.39, "r2scan_rvv10_gap_without_spin_orbit_coupling_eV": 5.02, "spin_orbit_coupling_included": true, "bare_ionisation_energy_eV": 7.55, "bare_electron_affinity_eV": 1.16}, "fit": "2 cells of LaOF(001) on 2 of CrN(100), with [1-10] along [01-1], in 34.4 Å² and 136 atoms; the film is strained by +4.0% and +0.4% in the plane and −1.6% along its normal", "values": {"valence_offset_eV": -2.45, "conduction_offset_eV": 2.32, "work_of_separation_J_per_m2": 1.16, "shortest_distance_across_A": 1.99, "interface_dipole_eV": 0.18, "alignment": "straddling (type I), with the lower conduction edge in CrN and the higher valence edge in CrN"}, "standard_errors": {}, "definitions": {"valence_offset_eV": "The film's valence edge less the substrate's.", "conduction_offset_eV": "The film's conduction edge less the substrate's.", "work_of_separation_J_per_m2": "The energy to part the interface into two relaxed slabs, with the film still strained.", "shortest_distance_across_A": "The shortest distance between an atom of the substrate and one of the film.", "interface_dipole_eV": "How far joining raises the film's levels against the substrate's, from where a common vacuum level puts them."}, "search": ["the learned potential PET-MAD, with D3's dispersion, relaxed 32 placings, and has a work of separation of 1.26 J/m² for this one", "CrN ends, before relaxing and in one cell of its face, in Cr₂N₂, Cr₂N₂ at 2.1 Å", "LaOF ends, before relaxing and in one cell of its face, in F, La at 1.6 Å, O₂ at 2.9 Å (the cut goes through a plane of F₂, and leaves it partly filled, with F)", "the potential has no spin, and was given Al in place of Cr", "in the search, magnetic CrN kept its bulk's structure throughout"], "other_endings": [], "bonding": "shortest distance across 1.99 Å (F–Cr, the film's atom first); contacts within 1.17 times their covalent radii and 0.7 Å of both atoms' shortest: F–Cr 5.8 per nm² at 1.99 Å, La–N 5.8 per nm² at 3.16 Å, La–Cr 5.8 per nm² at 3.53 Å", "magnetism": ["bulk CrN is antiferromagnetic, with 2.8 µB on Cr, which came lowest from 3 collinear starts in VASP's r²SCAN before it was relaxed, by 23 meV for each magnetic atom; longer and non-collinear orders weren't tried, and the real crystal's may differ", "in our DFT code's spheres, which differ from VASP's, its magnetic atoms nearest the interface have 2.2 to 2.3 µB on Cr, against 2.3 µB on Cr at the bare face; inside the slab they have 2.4 µB on Cr", "CrN's cells are counted as magnetic ones, and its slab's moments needn't cancel", "with spins started as in the bulk, the joined cell has 0.0 µB, and its parts 0.0"], "moments_of_the_structures_atoms_bohr_magnetons": [2.42, -0.0, -2.42, 0.0, 2.35, 0.04, -2.35, -0.04, 2.37, -0.0, -2.37, 0.0, 2.36, -0.0, -2.36, 0.0, 2.37, 0.0, -2.37, -0.0, 2.36, -0.0, -2.36, -0.0, 2.37, 0.0, -2.37, -0.0, 2.36, 0.0, -2.35, -0.0, 2.36, -0.0, -2.34, 0.01, 2.3, -0.04, -2.31, 0.01, 2.34, 0.0, -2.23, 0.0, 2.42, -0.0, -2.42, 0.0, 2.35, 0.04, -2.35, -0.04, 2.37, -0.0, -2.37, 0.0, 2.36, -0.0, -2.36, 0.0, 2.37, 0.0, -2.37, -0.0, 2.36, 0.0, -2.36, 0.0, 2.37, 0.0, -2.37, -0.0, 2.35, 0.0, -2.36, -0.0, 2.34, -0.01, -2.36, 0.0, 2.31, -0.01, -2.3, 0.04, 2.23, -0.0, -2.34, -0.0, -0.0, -0.0, 0.0, -0.0, 0.0, 0.0, 0.0, -0.0, -0.0, -0.0, 0.0, 0.0, 0.0, 0.0, 0.0, 0.0, 0.0, -0.0, -0.0, -0.0, -0.0, 0.0, 0.0, -0.0, 0.0, 0.0, -0.0, -0.0, -0.0, 0.0, -0.0, 0.0, 0.0, 0.0, -0.0, -0.0, -0.0, -0.0, -0.0, -0.0, -0.0, 0.0, 0.0, 0.0, 0.0, -0.0, -0.0, 0.0], "structure": {"cell_A": [[0.0, 5.765, 0.0], [-5.971, 0.0, 0.0], [0.0, 0.0, 60.48]], "symbols": "Cr N Cr N Cr N Cr N Cr N Cr N Cr N Cr N Cr N Cr N Cr N Cr N Cr N Cr N Cr N Cr N Cr N Cr N Cr N Cr N Cr N Cr N Cr N Cr N Cr N Cr N Cr N Cr N Cr N Cr N Cr N Cr N Cr N Cr N Cr N Cr N Cr N Cr N Cr N Cr N Cr N Cr N Cr N Cr N F La O O La F F La O O La F F La O O La F F La O O La F F La O O La F F La O O La F F La O O La F F La O O La F", "substrate_atoms": 88, "positions_from_the_learned_potential_A": [[-0.0, 1.84, 7.85], [-1.49, 3.28, 7.85], [-0.0, 4.72, 7.85], [-1.49, 0.4, 7.85], [-1.49, 3.38, 9.93], [-0.0, 4.83, 9.93], [-1.49, 0.5, 9.93], [-0.0, 1.94, 9.93], [-0.0, 4.93, 12.0], [-1.49, 0.61, 12.0], [-0.0, 2.05, 12.0], [-1.49, 3.49, 12.0], [-1.49, 0.71, 14.07], [-0.0, 2.15, 14.07], [-1.49, 3.59, 14.07], [-0.0, 5.03, 14.07], [-0.0, 2.26, 16.14], [-1.49, 3.7, 16.14], [-0.0, 5.14, 16.14], [-1.49, 0.82, 16.14], [-1.49, 3.8, 18.22], [-0.0, 5.24, 18.22], [-1.49, 0.92, 18.22], [-0.0, 2.36, 18.22], [-0.0, 5.35, 20.29], [-1.49, 1.02, 20.29], [-0.0, 2.47, 20.29], [-1.49, 3.91, 20.29], [-1.49, 1.13, 22.36], [-0.0, 2.57, 22.36], [-1.49, 4.01, 22.36], [-0.0, 5.45, 22.36], [-0.0, 2.67, 24.43], [-1.49, 4.12, 24.43], [-0.0, 5.56, 24.43], [-1.49, 1.23, 24.43], [-1.49, 4.22, 26.5], [0.0, 5.66, 26.5], [-1.49, 1.34, 26.5], [-0.0, 2.78, 26.5], [-2.99, -0.0, 28.58], [-1.49, 1.44, 28.58], [-2.99, 2.88, 28.58], [-1.49, 4.32, 28.58], [-2.99, 1.84, 7.85], [-4.48, 3.28, 7.85], [-2.99, 4.72, 7.85], [-4.48, 0.4, 7.85], [-4.48, 3.38, 9.93], [-2.99, 4.83, 9.93], [-4.48, 0.5, 9.93], [-2.99, 1.94, 9.93], [-2.99, 4.93, 12.0], [-4.48, 0.61, 12.0], [-2.99, 2.05, 12.0], [-4.48, 3.49, 12.0], [-4.48, 0.71, 14.07], [-2.99, 2.15, 14.07], [-4.48, 3.59, 14.07], [-2.99, 5.03, 14.07], [-2.99, 2.26, 16.14], [-4.48, 3.7, 16.14], [-2.99, 5.14, 16.14], [-4.48, 0.82, 16.14], [-4.48, 3.8, 18.22], [-2.99, 5.24, 18.22], [-4.48, 0.92, 18.22], [-2.99, 2.36, 18.22], [-2.99, 5.35, 20.29], [-4.48, 1.02, 20.29], [-2.99, 2.47, 20.29], [-4.48, 3.91, 20.29], [-4.48, 1.13, 22.36], [-2.99, 2.57, 22.36], [-4.48, 4.01, 22.36], [-2.99, 5.45, 22.36], [-2.99, 2.67, 24.43], [-4.48, 4.12, 24.43], [-2.99, 5.56, 24.43], [-4.48, 1.23, 24.43], [-4.48, 4.22, 26.5], [-2.99, 5.66, 26.5], [-4.48, 1.34, 26.5], [-2.99, 2.78, 26.5], [0.0, 0.0, 28.58], [-4.48, 1.44, 28.58], [0.0, 2.88, 28.58], [-4.48, 4.32, 28.58], [-2.5, 2.37, 52.63], [-1.0, 3.79, 51.28], [-2.48, 2.35, 49.91], [-5.47, 2.35, 50.17], [-1.0, 0.91, 48.81], [-2.49, 2.34, 47.16], [-5.47, 2.34, 47.16], [-0.99, 3.79, 45.53], [-2.49, 2.34, 44.31], [-5.47, 2.34, 44.31], [-0.99, 0.9, 43.08], [-2.49, 2.34, 41.45], [-5.47, 2.34, 41.45], [-0.99, 3.79, 39.83], [-2.49, 2.34, 38.6], [-5.47, 2.34, 38.6], [-0.99, 0.9, 37.37], [-2.49, 2.34, 35.75], [-5.47, 2.34, 35.75], [-1.0, 3.8, 34.12], [-2.49, 2.35, 32.79], [-5.46, 2.33, 32.97], [-1.04, 0.95, 31.67], [-0.07, 2.93, 30.47], [-5.48, 5.25, 52.63], [-3.98, 0.91, 51.28], [-5.47, 5.23, 49.91], [-2.49, 5.24, 50.17], [-3.98, 3.79, 48.81], [-5.47, 5.23, 47.16], [-2.49, 5.23, 47.16], [-3.98, 0.9, 45.53], [-5.47, 5.23, 44.31], [-2.49, 5.23, 44.31], [-3.98, 3.79, 43.08], [-5.47, 5.23, 41.45], [-2.49, 5.23, 41.45], [-3.98, 0.9, 39.83], [-5.47, 5.23, 38.6], [-2.49, 5.23, 38.6], [-3.98, 3.79, 37.37], [-5.47, 5.23, 35.75], [-2.49, 5.23, 35.75], [-3.98, 0.91, 34.12], [-5.47, 5.23, 32.79], [-2.47, 5.22, 32.98], [-4.03, 3.83, 31.68], [-3.05, 0.05, 30.47]], "relaxed_positions_A": [[0.0, 1.84, 7.85], [-1.49, 3.28, 7.85], [0.0, 4.72, 7.85], [-1.49, 0.4, 7.85], [-1.49, 3.38, 9.93], [0.0, 4.83, 9.93], [-1.49, 0.5, 9.93], [0.0, 1.94, 9.93], [0.0, 4.93, 12.0], [-1.49, 0.61, 12.0], [0.0, 2.05, 12.0], [-1.49, 3.49, 12.0], [-1.49, 0.71, 14.07], [0.0, 2.15, 14.07], [-1.49, 3.59, 14.07], [0.0, 5.03, 14.07], [0.0, 2.26, 16.14], [-1.49, 3.7, 16.14], [0.0, 5.14, 16.14], [-1.49, 0.82, 16.14], [-1.49, 3.8, 18.22], [0.0, 5.24, 18.22], [-1.49, 0.92, 18.22], [0.0, 2.36, 18.22], [0.0, 5.35, 20.29], [-1.49, 1.02, 20.29], [0.0, 2.47, 20.29], [-1.49, 3.91, 20.29], [-1.49, 1.13, 22.36], [0.0, 2.57, 22.36], [-1.49, 4.01, 22.36], [0.0, 5.45, 22.36], [-0.0, 2.68, 24.44], [-1.49, 4.12, 24.41], [-0.0, 5.56, 24.4], [-1.5, 1.23, 24.43], [-1.5, 4.23, 26.49], [-0.0, 5.64, 26.5], [-1.5, 1.34, 26.51], [-0.0, 2.78, 26.51], [-2.99, 0.02, 28.57], [-1.48, 1.44, 28.59], [-2.97, 2.87, 28.44], [-1.5, 4.33, 28.53], [-2.99, 1.84, 7.85], [-4.48, 3.28, 7.85], [-2.99, 4.72, 7.85], [-4.48, 0.4, 7.85], [-4.48, 3.38, 9.93], [-2.99, 4.83, 9.93], [-4.48, 0.5, 9.93], [-2.99, 1.94, 9.93], [-2.99, 4.93, 12.0], [-4.48, 0.61, 12.0], [-2.99, 2.05, 12.0], [-4.48, 3.49, 12.0], [-4.48, 0.71, 14.07], [-2.99, 2.15, 14.07], [-4.48, 3.59, 14.07], [-2.99, 5.03, 14.07], [-2.99, 2.26, 16.14], [-4.48, 3.7, 16.14], [-2.99, 5.14, 16.14], [-4.48, 0.82, 16.14], [-4.48, 3.8, 18.22], [-2.99, 5.24, 18.22], [-4.48, 0.92, 18.22], [-2.99, 2.36, 18.22], [-2.99, 5.35, 20.29], [-4.48, 1.02, 20.29], [-2.99, 2.47, 20.29], [-4.48, 3.91, 20.29], [-4.48, 1.13, 22.36], [-2.99, 2.57, 22.36], [-4.48, 4.01, 22.36], [-2.99, 5.45, 22.36], [-2.99, 2.68, 24.4], [-4.48, 4.12, 24.43], [-2.99, 5.56, 24.44], [-4.48, 1.23, 24.41], [-4.48, 4.23, 26.51], [-2.99, 5.66, 26.51], [-4.48, 1.35, 26.49], [-2.99, 2.76, 26.5], [0.02, -0.01, 28.44], [-4.48, 1.45, 28.53], [-0.01, 2.91, 28.57], [-4.47, 4.32, 28.59], [-2.47, 2.35, 52.64], [-0.97, 3.78, 51.3], [-2.45, 2.34, 49.92], [-5.44, 2.34, 50.19], [-0.97, 0.89, 48.82], [-2.46, 2.33, 47.18], [-5.44, 2.33, 47.18], [-0.96, 3.77, 45.55], [-2.46, 2.33, 44.32], [-5.44, 2.33, 44.32], [-0.96, 0.89, 43.1], [-2.46, 2.33, 41.47], [-5.44, 2.33, 41.47], [-0.96, 3.77, 39.84], [-2.46, 2.33, 38.62], [-5.44, 2.33, 38.62], [-0.96, 0.89, 37.39], [-2.46, 2.33, 35.76], [-5.44, 2.33, 35.76], [-0.97, 3.78, 34.13], [-2.47, 2.34, 32.8], [-5.43, 2.32, 33.0], [-1.02, 0.93, 31.68], [-0.11, 2.98, 30.57], [-5.46, 5.24, 52.64], [-3.95, 0.89, 51.3], [-5.44, 5.22, 49.92], [-2.46, 5.22, 50.19], [-3.95, 3.78, 48.82], [-5.44, 5.21, 47.18], [-2.46, 5.21, 47.18], [-3.95, 0.89, 45.55], [-5.44, 5.21, 44.32], [-2.46, 5.21, 44.32], [-3.95, 3.77, 43.1], [-5.44, 5.21, 41.47], [-2.46, 5.21, 41.47], [-3.95, 0.89, 39.84], [-5.44, 5.21, 38.62], [-2.46, 5.21, 38.62], [-3.95, 3.77, 37.39], [-5.44, 5.21, 35.76], [-2.46, 5.21, 35.76], [-3.95, 0.89, 34.13], [-5.45, 5.22, 32.8], [-2.44, 5.2, 33.0], [-4.0, 3.82, 31.68], [-3.09, 0.1, 30.57]], "largest_force_eV_per_A": 0.054}, "notes_on_the_results": {"warnings": ["LaOF's bare levels, and so the dipole, are those of its partly filled plane, and may be far from a real surface's. So may the line-up, where the crystals hardly bond."]}, "run_times": ["structure search with the learned potential PET-MAD and D3 (136 atoms): 189 s on 16 vCPUs (AMD EPYC).", "r²SCAN+rVV10 potentials and edges of a bulk crystal in our DFT code, 2 runs (4 to 6 atoms): 4 to 5 s each on 16 vCPUs (AMD EPYC).", "HSE06 band edges of a bulk crystal in our DFT code, 2 runs (4 to 6 atoms): 8 to 26 s each on 16 vCPUs (AMD EPYC, Intel Xeon).", "r²SCAN+rVV10 relaxation of a slab in our DFT code, 3 runs (48 to 136 atoms): 59 to 2,033 s each on 16 vCPUs (AMD EPYC, Intel Xeon).", "r²SCAN+rVV10 single point of a slab in our DFT code, 3 runs (48 to 136 atoms): 36 to 787 s each on 16 vCPUs (AMD EPYC, Intel Xeon)."]}